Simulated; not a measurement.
{"material": "I-42d CuBS₂(101) on Fm-3m HfO₂(110)", "family": "junctions of semiconductors and insulators", "design": {"substrate": "HfO2 Fm-3m", "film": "CuBS2", "fit": 1}, "method": "One abrupt interface between two stoichiometric slabs in vacuum, at 0 K, with the film strained to the substrate. Indices are on the axes of each space group's standard setting. Each crystal was relaxed beforehand in r²SCAN+rVV10 in VASP. The learned potential PET-MAD ranked its faces and endings, and with D3 chose the arrangement, and but for magnetic metals and some other magnets set the film's thinning and inner displacements and each slab's far face, which DFT holds as they are. r²SCAN+rVV10 in our DFT code (PAW, 480 eV, dipole correction) relaxed up to 6 Å on each side of the interface, and the same atoms of each slab alone, for up to three pairs of endings. The values are those of the pair with the highest work of separation less the cost of its two cuts, which is the potential's less what the bare slabs gain in DFT. Band edges are those of the unstrained bulk crystals in HSE06, plus any spin–orbit shift from r²SCAN in VASP, lined up by the atoms' potentials in each slab's middle, and followed to the interface along any field there.", "check_against_measurements": {"summary": "The valence offsets were compared with published measurements on 103 pairs, whatever face was measured, and the conduction offsets on 40, many of them derived from measured gaps. They were 0.91 and 0.93 eV off (root mean square). Half of the valence offsets were within 0.38 eV, but 19 missed by over 1 eV, and the worst by 3.9 eV. Sorted afterwards, those with a face that is said to be made neutral by a partly filled plane, or with a warning of a field, did no better than predicting no change, and those with a gap of over 6 eV were about 1.2 eV off. The work and the dipole are unchecked. About a fifth of the library was added after this comparison: most of its magnets, ordered alloys and semimetals, every crystal of over 24 atoms, and those with Pr, Nd or a noble gas.", "properties": {"valence offset": {"bar": "missed, with a mean error in a change of 0.92 eV, against a bar of 0.35 and 1.76 for predicting no change", "least_change_taken_as_resolved": "0.95 eV"}, "conduction offset": {"bar": "missed, with a mean error in a change of 0.70 eV, against a bar of 0.35 and 1.42 for predicting no change", "least_change_taken_as_resolved": "0.95 eV"}}}, "known_limit": "Our DFT code often warns that a k-mesh, which is shifted off Γ, lacks the crystal's symmetry. For 107 bulk crystals with that warning, the HSE06 gaps were within 0.1 eV of VASP's. Its effect on the slabs is untested.", "warnings": ["Nothing tests how far the two crystals would react in time, or whether this interface could be grown. Other faces, endings or oxygen contents can give very different values."], "substrate": {"formula": "HfO2", "space_group": "Fm-3m", "lattice_lengths_A": [5.038, 5.038, 5.038], "face": "(110)", "cells_in_the_ending": 1, "outer_planes_before_relaxing": "HfO₂, HfO₂ at 1.8 Å", "on_the_relaxed_bare_face": "each element's outermost atom lies at a depth of 0.0 Å for O and 0.3 Å for Hf", "hse06_gap_eV": 5.43, "r2scan_rvv10_gap_without_spin_orbit_coupling_eV": 4.29, "spin_orbit_coupling_included": true, "bare_ionisation_energy_eV": 6.61, "bare_electron_affinity_eV": 1.18}, "film": {"formula": "CuBS2", "space_group": "I-42d", "lattice_lengths_A": [4.974, 4.974, 9.012], "face": "(101)", "cells_in_the_ending": 1, "outer_planes_before_relaxing": "Cu, S at 0.5 Å, Cu at 1.1 Å, S at 1.9 Å", "on_the_relaxed_bare_face": "each element's outermost atom lies at a depth of 0.0 Å for S, 0.1 Å for Cu and 1.7 Å for B", "note": "The lattice lengths are the unstrained crystal's, and the bare levels the strained film's.", "hse06_gap_eV": 2.74, "r2scan_rvv10_gap_without_spin_orbit_coupling_eV": 1.91, "spin_orbit_coupling_included": true, "bare_ionisation_energy_eV": 5.68, "bare_electron_affinity_eV": 2.95}, "fit": "2 cells of CuBS₂(101) on 3 of HfO₂(110), with [010] along [001], in 53.8 Å² and 179 atoms; the film is strained by +3.8% and +1.3% in the plane and −1.7% along its normal", "values": {"valence_offset_eV": 2.09, "conduction_offset_eV": -0.61, "work_of_separation_J_per_m2": 0.96, "shortest_distance_across_A": 1.9, "interface_dipole_eV": 1.16, "alignment": "straddling (type I), with the lower conduction edge in CuBS₂ and the higher valence edge in CuBS₂"}, "standard_errors": {}, "definitions": {"valence_offset_eV": "The film's valence edge less the substrate's.", "conduction_offset_eV": "The film's conduction edge less the substrate's.", "work_of_separation_J_per_m2": "The energy to part the interface into two relaxed slabs, with the film still strained.", "shortest_distance_across_A": "The shortest distance between an atom of the substrate and one of the film.", "interface_dipole_eV": "How far joining raises the film's levels against the substrate's, from where a common vacuum level puts them."}, "search": ["the learned potential PET-MAD, with D3's dispersion, relaxed 32 placings of 2 pairs of endings, and has a work of separation of 1.04 J/m² for this one", "HfO₂ ends, before relaxing and in one cell of its face, in HfO₂, HfO₂ at 1.8 Å", "CuBS₂ ends, before relaxing and in one cell of its face, in Cu, S at 0.5 Å, Cu at 1.1 Å, S at 1.9 Å"], "other_endings": ["in the same DFT with CuBS₂ ending in S, B at 0.3 Å, S at 0.9 Å, B at 1.4 Å, which ranks 0.55 J/m² behind: valence offset −0.14 eV, conduction offset −2.84 eV, dipole −0.28 eV and work of separation 0.41 J/m², with a bare ionisation energy of 6.46 eV for CuBS₂ and S–Hf nearest across (its joined cell's furthest atom, of B, moved 0.75 Å)"], "bonding": "shortest distance across 1.90 Å (Cu–O, the film's atom first); contacts within 1.17 times their covalent radii and 0.7 Å of both atoms' shortest: Cu–O 3.7 per nm² at 1.90–1.91 Å, S–Hf 1.9 per nm² at 2.63 Å", "structure": {"cell_A": [[0.0, 5.038, 0.0], [-10.687, 0.0, 0.0], [0.0, 0.0, 53.76]], "symbols": "Hf O O Hf O O Hf O O Hf O O Hf O O Hf O O Hf O O Hf O O Hf O O Hf O O Hf O O Hf O O Hf O O Hf O O Hf O O Hf O O Hf O O Hf O O Hf O O Hf O O Hf O O Hf O O Hf O O Hf O O Hf O O Hf O O Hf O O Hf O O Hf O O Hf O O Hf O O Hf O O Hf O O S B S B S Cu S Cu S B S B S Cu S Cu S B S B S Cu S Cu S B S B S Cu S Cu S B S B S Cu S Cu S B S B S Cu S Cu S B S B S Cu S Cu S B S B S Cu S Cu S B S B S Cu S Cu S B S B S Cu S Cu", "substrate_atoms": 99, "positions_from_the_learned_potential_A": [[-3.56, 5.03, 6.86], [-5.34, 1.21, 6.6], [-5.34, 3.82, 6.6], [-5.34, 2.52, 8.25], [-3.56, 3.76, 8.42], [-7.12, 1.26, 8.43], [-7.13, 0.0, 10.28], [-5.34, 1.26, 10.21], [-5.34, 3.78, 10.2], [-5.34, 2.52, 11.99], [-7.12, 3.78, 11.99], [-3.56, 1.26, 11.99], [-7.12, 0.0, 13.77], [-5.34, 1.26, 13.77], [-5.34, 3.78, 13.77], [-5.34, 2.52, 15.55], [-7.12, 3.78, 15.55], [-7.12, 1.26, 15.55], [-7.12, 0.0, 17.33], [-5.34, 1.26, 17.33], [-5.34, 3.78, 17.33], [-5.34, 2.52, 19.12], [-7.12, 3.78, 19.12], [-7.12, 1.26, 19.12], [-7.19, 5.02, 20.87], [-5.35, 1.25, 20.8], [-5.37, 3.81, 20.93], [-5.37, 2.47, 22.5], [-7.27, 3.54, 22.62], [-6.91, 1.0, 22.86], [-6.99, 4.61, 24.41], [-5.32, 0.63, 25.12], [-5.28, 3.39, 24.28], [-10.69, 5.03, 6.86], [-1.78, 1.21, 6.6], [-1.78, 3.82, 6.6], [-1.78, 2.52, 8.25], [-10.69, 3.76, 8.42], [-3.56, 1.26, 8.43], [-3.56, 0.0, 10.28], [-1.78, 1.26, 10.21], [-1.78, 3.78, 10.2], [-1.78, 2.52, 11.99], [-3.56, 3.78, 11.99], [-0.0, 1.26, 11.99], [-3.56, 0.0, 13.77], [-1.78, 1.26, 13.77], [-1.78, 3.78, 13.77], [-1.78, 2.52, 15.55], [-3.56, 3.78, 15.55], [-3.56, 1.26, 15.55], [-3.56, 0.0, 17.33], [-1.78, 1.26, 17.33], [-1.78, 3.78, 17.33], [-1.78, 2.52, 19.12], [-3.56, 3.78, 19.12], [-3.56, 1.26, 19.12], [-3.5, 5.03, 20.87], [-1.88, 1.42, 20.97], [-1.64, 3.93, 20.97], [-1.74, 2.39, 22.9], [-3.47, 3.56, 22.55], [-3.8, 1.03, 22.76], [-3.66, 4.76, 24.29], [-1.91, 1.07, 24.47], [-1.95, 3.64, 24.63], [-7.12, 5.03, 6.86], [-8.91, 1.21, 6.6], [-8.91, 3.82, 6.6], [-8.9, 2.52, 8.25], [-7.12, 3.76, 8.42], [-10.69, 1.26, 8.43], [-0.0, 0.0, 10.28], [-8.91, 1.26, 10.21], [-8.91, 3.78, 10.2], [-8.91, 2.52, 11.99], [0.0, 3.78, 11.99], [-7.12, 1.26, 11.99], [0.0, 0.0, 13.77], [-8.91, 1.26, 13.77], [-8.91, 3.78, 13.77], [-8.91, 2.52, 15.55], [0.0, 3.78, 15.55], [0.0, 1.26, 15.55], [0.0, 0.0, 17.33], [-8.91, 1.26, 17.33], [-8.91, 3.78, 17.33], [-8.91, 2.52, 19.12], [0.0, 3.78, 19.12], [0.0, 1.26, 19.12], [-10.65, 0.05, 20.8], [-8.82, 1.46, 21.07], [-8.97, 3.99, 20.78], [-8.84, 2.13, 23.14], [-10.56, 3.37, 23.18], [-0.07, 0.93, 22.73], [-0.27, 4.9, 24.49], [-8.94, 0.59, 24.47], [-8.27, 3.11, 24.93], [-9.08, 4.75, 47.16], [-7.72, 3.79, 46.33], [-0.63, 1.94, 46.56], [-9.78, 0.94, 45.89], [-8.12, 2.18, 45.54], [-1.0, 3.47, 44.88], [-10.12, 5.02, 44.26], [-8.44, 3.55, 43.75], [-1.33, 2.25, 42.99], [-10.54, 0.99, 42.66], [-8.89, 1.96, 42.14], [-7.24, 0.99, 41.61], [-0.4, 4.77, 41.28], [-9.3, 3.55, 40.57], [-7.65, 5.03, 40.0], [-0.65, 1.04, 39.43], [-9.55, 2.25, 38.71], [-8.04, 1.0, 38.39], [-1.05, 4.48, 37.86], [-10.09, 3.51, 37.32], [-8.59, 4.77, 37.0], [-1.46, 1.03, 36.28], [-10.5, 2.51, 35.71], [-8.84, 1.04, 35.15], [-1.71, 4.77, 34.43], [-0.21, 3.52, 34.1], [-9.24, 4.48, 33.57], [-7.59, 3.51, 33.04], [-0.75, 2.25, 32.71], [-9.65, 1.03, 32.0], [-8.04, 2.52, 31.44], [-1.07, 3.49, 30.81], [-9.97, 4.76, 30.18], [-8.49, 3.52, 29.82], [-1.48, 1.91, 29.19], [-10.46, 0.92, 28.74], [-9.03, 2.23, 28.42], [-1.8, 3.72, 27.99], [-0.16, 4.93, 27.13], [-9.3, 3.47, 26.47], [-3.74, 2.23, 47.16], [-2.38, 1.27, 46.33], [-5.97, 4.46, 46.56], [-4.43, 3.46, 45.89], [-2.77, 4.7, 45.54], [-6.34, 0.95, 44.88], [-4.78, 2.5, 44.26], [-3.09, 1.03, 43.75], [-6.67, 4.77, 42.99], [-5.19, 3.51, 42.66], [-3.54, 4.48, 42.14], [-1.9, 3.51, 41.61], [-5.74, 2.25, 41.28], [-3.95, 1.03, 40.57], [-2.31, 2.51, 40.0], [-5.99, 3.55, 39.43], [-4.2, 4.77, 38.71], [-2.7, 3.52, 38.39], [-6.39, 1.96, 37.86], [-4.75, 0.99, 37.32], [-3.25, 2.25, 37.0], [-6.8, 3.55, 36.28], [-5.16, 5.03, 35.71], [-3.5, 3.55, 35.15], [-7.05, 2.25, 34.43], [-5.55, 1.0, 34.1], [-3.9, 1.96, 33.57], [-2.25, 0.99, 33.04], [-6.1, 4.77, 32.71], [-4.31, 3.55, 32.0], [-2.67, 5.03, 31.42], [-6.41, 1.04, 30.88], [-4.61, 2.24, 30.21], [-3.12, 1.0, 29.82], [-6.86, 4.5, 29.34], [-5.21, 3.48, 28.82], [-3.72, 4.77, 28.46], [-7.03, 1.28, 28.1], [-5.68, 2.79, 27.18], [-4.73, 0.81, 26.9]], "relaxed_positions_A": [[-3.56, 5.03, 6.86], [-5.34, 1.21, 6.6], [-5.34, 3.82, 6.6], [-5.34, 2.52, 8.25], [-3.56, 3.76, 8.42], [-7.12, 1.26, 8.43], [-7.13, 0.0, 10.28], [-5.34, 1.26, 10.21], [-5.34, 3.78, 10.2], [-5.34, 2.52, 11.99], [-7.12, 3.78, 11.99], [-3.56, 1.26, 11.99], [-7.12, 0.0, 13.77], [-5.34, 1.26, 13.77], [-5.34, 3.78, 13.77], [-5.34, 2.52, 15.55], [-7.12, 3.78, 15.55], [-7.12, 1.26, 15.55], [-7.12, 0.0, 17.33], [-5.34, 1.26, 17.33], [-5.34, 3.78, 17.33], [-5.34, 2.52, 19.12], [-7.12, 3.78, 19.12], [-7.12, 1.26, 19.12], [-7.19, 5.02, 20.89], [-5.35, 1.27, 20.79], [-5.36, 3.83, 20.93], [-5.36, 2.47, 22.51], [-7.28, 3.54, 22.6], [-6.91, 1.0, 22.85], [-6.99, 4.62, 24.41], [-5.33, 0.65, 25.07], [-5.28, 3.4, 24.26], [-10.69, 5.03, 6.86], [-1.78, 1.21, 6.6], [-1.78, 3.82, 6.6], [-1.78, 2.52, 8.25], [-10.69, 3.76, 8.42], [-3.56, 1.26, 8.43], [-3.56, 0.0, 10.28], [-1.78, 1.26, 10.21], [-1.78, 3.78, 10.2], [-1.78, 2.52, 11.99], [-3.56, 3.78, 11.99], [0.0, 1.26, 11.99], [-3.56, 0.0, 13.77], [-1.78, 1.26, 13.77], [-1.78, 3.78, 13.77], [-1.78, 2.52, 15.55], [-3.56, 3.78, 15.55], [-3.56, 1.26, 15.55], [-3.56, 0.0, 17.33], [-1.78, 1.26, 17.33], [-1.78, 3.78, 17.33], [-1.78, 2.52, 19.12], [-3.56, 3.78, 19.12], [-3.56, 1.26, 19.12], [-3.5, 5.03, 20.89], [-1.88, 1.45, 20.97], [-1.66, 3.96, 20.91], [-1.74, 2.37, 22.93], [-3.46, 3.55, 22.55], [-3.8, 1.02, 22.76], [-3.66, 4.75, 24.31], [-1.9, 1.04, 24.46], [-1.93, 3.63, 24.63], [-7.12, 5.03, 6.86], [-8.91, 1.21, 6.6], [-8.91, 3.82, 6.6], [-8.9, 2.52, 8.25], [-7.12, 3.76, 8.42], [-10.69, 1.26, 8.43], [-0.0, 0.0, 10.28], [-8.91, 1.26, 10.21], [-8.91, 3.78, 10.2], [-8.91, 2.52, 11.99], [0.0, 3.78, 11.99], [-7.12, 1.26, 11.99], [0.0, 0.0, 13.77], [-8.91, 1.26, 13.77], [-8.91, 3.78, 13.77], [-8.91, 2.52, 15.55], [0.0, 3.78, 15.55], [0.0, 1.26, 15.55], [0.0, 0.0, 17.33], [-8.91, 1.26, 17.33], [-8.91, 3.78, 17.33], [-8.91, 2.52, 19.12], [0.0, 3.78, 19.12], [0.0, 1.26, 19.12], [-10.65, 0.06, 20.82], [-8.82, 1.47, 21.05], [-8.97, 4.01, 20.76], [-8.84, 2.14, 23.14], [-10.56, 3.38, 23.12], [-0.06, 0.94, 22.74], [-0.26, 4.89, 24.49], [-8.93, 0.58, 24.46], [-8.3, 3.12, 24.92], [-9.07, 4.78, 47.15], [-7.71, 3.81, 46.32], [-0.62, 1.97, 46.55], [-9.76, 0.97, 45.88], [-8.1, 2.21, 45.53], [-0.99, 3.5, 44.87], [-10.11, 5.05, 44.25], [-8.42, 3.57, 43.74], [-1.31, 2.28, 42.98], [-10.52, 1.01, 42.65], [-8.87, 1.99, 42.13], [-7.23, 1.02, 41.6], [-0.39, 4.8, 41.27], [-9.28, 3.57, 40.56], [-7.64, 5.05, 39.99], [-0.64, 1.06, 39.42], [-9.53, 2.28, 38.7], [-8.03, 1.02, 38.37], [-1.03, 4.51, 37.85], [-10.08, 3.54, 37.31], [-8.58, 4.8, 36.99], [-1.44, 1.06, 36.27], [-10.49, 2.54, 35.7], [-8.83, 1.06, 35.14], [-1.69, 4.79, 34.42], [-0.19, 3.54, 34.09], [-9.23, 4.51, 33.56], [-7.58, 3.54, 33.03], [-0.74, 2.28, 32.7], [-9.63, 1.06, 31.99], [-8.02, 2.53, 31.42], [-1.06, 3.51, 30.8], [-9.96, 4.77, 30.18], [-8.48, 3.54, 29.82], [-1.47, 1.93, 29.18], [-10.46, 0.93, 28.73], [-9.02, 2.24, 28.41], [-1.81, 3.73, 27.98], [-0.15, 4.96, 27.12], [-9.31, 3.48, 26.49], [-3.72, 2.26, 47.15], [-2.37, 1.29, 46.32], [-5.96, 4.48, 46.55], [-4.42, 3.49, 45.88], [-2.76, 4.73, 45.53], [-6.33, 0.98, 44.87], [-4.76, 2.53, 44.25], [-3.08, 1.05, 43.74], [-6.66, 4.8, 42.98], [-5.18, 3.53, 42.65], [-3.53, 4.51, 42.13], [-1.88, 3.54, 41.6], [-5.73, 2.28, 41.27], [-3.94, 1.06, 40.56], [-2.29, 2.54, 39.99], [-5.98, 3.58, 39.42], [-4.19, 4.79, 38.7], [-2.69, 3.54, 38.37], [-6.38, 1.99, 37.85], [-4.73, 1.02, 37.31], [-3.23, 2.28, 36.99], [-6.79, 3.57, 36.27], [-5.14, 5.05, 35.7], [-3.48, 3.58, 35.14], [-7.04, 2.28, 34.42], [-5.53, 1.02, 34.09], [-3.88, 1.99, 33.56], [-2.24, 1.02, 33.03], [-6.08, 4.8, 32.7], [-4.29, 3.57, 31.99], [-2.66, 5.05, 31.41], [-6.4, 1.05, 30.86], [-4.6, 2.27, 30.19], [-3.12, 1.03, 29.8], [-6.86, 4.52, 29.31], [-5.2, 3.49, 28.79], [-3.71, 4.8, 28.43], [-7.02, 1.27, 28.06], [-5.65, 2.81, 27.14], [-4.7, 0.84, 26.86]], "largest_force_eV_per_A": 0.055}, "notes_on_the_results": {"warnings": ["In the slab of CuBS₂, the elements' potentials have shifted from the bulk's by amounts that differ by 0.30 eV, and their mean places its edges."]}, "run_times": ["structure search with the learned potential PET-MAD and D3 (179 atoms): 530 s on 16 vCPUs (AMD EPYC).", "r²SCAN+rVV10 potentials and edges of a bulk crystal in our DFT code, 2 runs (3 to 8 atoms): 5 to 7 s each on 16 vCPUs (AMD EPYC, Intel Xeon).", "HSE06 band edges of a bulk crystal in our DFT code, 2 runs (3 to 8 atoms): 8 to 9 s each on 16 vCPUs (AMD EPYC, Intel Xeon).", "r²SCAN+rVV10 relaxation of a slab in our DFT code, 5 runs (80 to 179 atoms): 79 to 1,378 s each on 16 vCPUs (Intel Xeon).", "r²SCAN+rVV10 single point of a slab in our DFT code, 5 runs (80 to 179 atoms): 26 to 243 s each on 16 vCPUs (Intel Xeon)."]}